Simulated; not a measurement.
{"formula": "CrSAt", "space_group": "Pmmn", "property": "magnetic ground state among collinear orders", "method": {"name": "r²SCAN+rVV10", "program": "dft", "known_error": "On insulators without a U in our tests, it told rightly whether a magnet has a net moment or is an antiferromagnet in 124 of 135, missed measured ordered moments by 0.4 μB on average, and gave an order to 9 of 22 that really have none."}, "notes": ["The moments are spins alone, and a site's is that within a sphere whose radius is about 0.4 of its atom's shortest bond.", "The values with spin–orbit coupling rest on a further run, with no atom moved and the spins started along c. All the others leave it out.", "Nearly all the compounds of At from which the hull is built are copies of like elements' compounds, so a missing competing phase is likelier than usual.", "Spin–orbit coupling, left out unless a result names it, is strong in At. In our r²SCAN tests it raised four astatides' formation energies by 0.2 eV per At atom, lowered KAtF₄'s by as much, and narrowed the astatides' gaps by up to 0.9 eV.", "The ground state's two gaps alone don't show whether spin–orbit coupling has inverted the bands.", "Without a U, the gap in r²SCAN+rVV10 of a compound with moments on an open d shell can be several times too narrow.", "With spin–orbit coupling a gap in r²SCAN+rVV10 is usually too narrow, unless the bands are inverted, so it needn't be nearer the real one than the gap without."], "caution": "Some of these results are doubtful; see the notes after them.", "values": {"magnetic_order": "ferromagnetic", "kind_of_order_is_decided_in_this_method": false, "net_moment_μB_per_formula_unit": 3.0, "magnetisation_T": 0.44, "site_moments_μB": {"Cr": 2.81, "S": -0.1, "At": -0.05}, "with_spin_orbit": {"sizes_of_spin_moments_μB": {"Cr": 2.84}, "net_spin_moment_μB_per_formula_unit": 3.03}, "without_it_on_the_same_k_points": {"sizes_of_spin_moments_μB": {"Cr": 2.81}, "net_spin_moment_μB_per_formula_unit": 3.0}, "list_of_orders": [{"order": "parallel spins", "energy_meV_per_magnetic_atom": 0}, {"order": "spins opposed in none of the Cr–Cr pairs at 3.59 Å, none at 4.71 Å and all at 7.73 Å", "energy_meV_per_magnetic_atom": 0.6}, {"order": "spins opposed in 1/4 of the Cr–Cr pairs at 3.59 Å, half at 4.71 Å and 3/4 at 7.73 Å", "energy_meV_per_magnetic_atom": 23}, {"order": "spins opposed in half of the Cr–Cr pairs at 3.59 Å, all at 4.71 Å and half at 7.73 Å", "energy_meV_per_magnetic_atom": 44}]}, "structure": {"origin_choice": 2, "cell": {"a": 3.753, "b": 4.711, "c": 9.075}, "sites": [["Cr", "2a", 0.25, 0.25, 0.108], ["S", "2b", 0.25, 0.75, 0.0612], ["At", "2b", 0.25, 0.75, 0.6629]], "relaxed_in": "r²SCAN+rVV10", "starting_structure": "a guess, made by putting other elements into another crystal's structure, with its cell estimated from like compounds, by learned potentials and a fit to DFT's volumes"}, "ground_state": {"method": "r²SCAN+rVV10", "program": "dft", "energy_above_hull_meV_per_atom": 23}, "notes_on_the_results": {"notes": ["By their coarse meshes of k-points, the list's energies can be several meV off.", "The magnetic order is undecided, since the lowest states are too close to rank with confidence. One of them has opposed spins and no net moment, and the values are for another. The pairs that S bridges at over 140° are Cr–S–Cr at 4.71 Å (160°).", "This is the lowest state found from 14 collinear starts. The list's distances and energies, per Cr, are from rougher runs with fewer k-points, on the structure relaxed from parallel spins. With the full k-points, and relaxed only where that promised a gain, the best other state lies 0.7 meV per Cr higher. The list leaves out further states, from +44 up."]}}